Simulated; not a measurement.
{"formula": "SrAl2C2", "space_group": "P-3m1", "property": "band gap", "method": {"name": "HSE06, without phonons or spin–orbit coupling, but for the values that name the coupling", "program": "dft", "known_error": "In our tests on 150 semiconductors to which it gave 1 to 4 eV, HSE06 missed the measured gap by 0.3 eV on average, and was up to about 1 eV too narrow in ionic ones."}, "notes": ["HSE06's band edges were sought on its k-mesh, at points where the ground state's bands lie at or near their edges, and where its own levels pointed to a narrower gap. So a place that symmetry doesn't fix is usually taken from those bands, and is only rough.", "Coordinates of k are in the reciprocal axes of the conventional cell."], "structure": {"cell": {"a": 3.519, "c": 6.584}, "sites": [["Sr", "1a", 0, 0, 0], ["Al", "2d", "1/3", "2/3", 0.3732], ["C", "2d", "1/3", "2/3", 0.6987]], "relaxed_in": "r²SCAN", "starting_structure": "a guess, made by putting other elements into another crystal's structure, and relaxing or resizing it with learned potentials"}, "values": {"band_gap_eV": 1.12, "gap_type": "indirect", "valence_top_at": "Γ", "conduction_bottom_at": "M", "least_direct_gap_eV": 2.14, "least_direct_gap_at": "near k = (0.4, 0, 0.29)", "band_gap_with_spin_orbit_eV": 1.11}, "ground_state": {"method": "r²SCAN", "program": "dft", "energy_above_hull_meV_per_atom": 0, "band_gap_eV": 0.71, "magnetic_order": "none"}, "notes_on_the_results": {"notes": ["The gap with spin–orbit coupling is HSE06's, less the 0.01 eV that the coupling takes from the gap in r²SCAN on this structure."]}, "run_times": {"this_property": ["HSE06 single point with band energies (5 atoms, 243 k-points, bands at 4 k-points): 9 s on 16 vCPUs (AMD EPYC).", "r²SCAN+SOC single point with band energies (5 atoms, 243 k-points, with a search for the band edges over many further k-points): 5 s on 16 vCPUs (AMD EPYC).", "Together these used 3.7 vCPU-minutes.", "Of these, the runs added for a study of the band edges with spin–orbit coupling (methods run: r²SCAN+SOC) used 80 vCPU-seconds.", "A calculation may also rest on runs that weren't added for it."]}}